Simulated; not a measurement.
{"property": "local vibrational modes of a defect", "host": "β-Si₃N₄", "formula": "Si3N4", "defect": "P on a site of Si paired with an interstitial H", "symbol": "P_Si–H_i", "charge": "-2", "space_group_of_the_host": "P6_3/m", "series": ["Local modes of an interstitial H paired with another defect, in β-Si₃N₄", "Local modes of P_Si–H_i in β-Si₃N₄, by charge", "Local modes of P_Si–H_i(-2) across hosts"], "method": "Every value is calculated by DFT, and not measured, in the plane-wave PAW program VASP 6.6.1, and is in the meta-GGA r²SCAN unless it's under another method's name. The cell has 84 sites, on the lattice of r²SCAN in our DFT code, with one mean-value k-point, a cutoff of 500 eV and the PAW files H_GW, N_GW_new, P_GW and Si. Its charge has a uniform background, and its forces no correction for that. Each run began with a rough one in PBEsol, from neutral atoms, whose mismatch in charge can set off a BRMIX warning there. The form and spin that it starts from were the lowest at this charge in HSE06, in a search of many sites, shapes and spins in our DFT code, on an earlier build, in which this charge is stable for some Fermi levels. That leaves out states whose carrier spreads into the host's bands. Such a search misses a lower form in about 4% of cases. r²SCAN relaxed that start, and moved the light atom (H#1) by ±0.02 Å along three axes. The other force constants began as the perfect supercell's in r²SCAN, with guessed springs for new bonds. Those that a local mode needs were then calculated, by further moves along it, until at least 95% of it lay along calculated moves. That analysis is by our own code. To compare methods, the screened hybrid HSE06 and the GGAs PBEsol and RPBE were each set to relax the defect in that cell, and to move it there along the highest of those modes, up to three (only the highest of a degenerate set), allowing for a small change in their shape. All keep that one lattice. Each method's own would change its values. A stretch's anharmonic levels solve Schrödinger's equation on r²SCAN's curve along that mode alone. That leaves out its coupling to bends, rotation and the neighbours' own motion, which matters most for H between two atoms or in a strong hydrogen bond. There is no dispersion term, spin–orbit coupling, temperature or zero-point expansion of the lattice.", "lab_check": "For modes of H, r²SCAN passed a check against 43 measured lines, mostly stretches, in Si, Ge, III–V and II–VI compounds and oxides. Taking the anharmonic fundamental where one is given, it was 3.3% off on average and 12% at worst, and its changes between defects in one host were 15% off, with the right sign in all 61 that were over 3%. Ten of those stretches have only a harmonic value, which was 5% too high on average. With the same anharmonic shifts, HSE06 was about 4% off (mostly too high), PBEsol 6% (mostly too low) and RPBE 3%. Over both H and heavier atoms, 45 isotope shifts were 4.6% off. Most of the measured lines were read in abstracts, reviews and tables, and no mode in a gap of the host's bands was among them.", "known_error": "In 95 defects in oxides, nitrides and other crystals with wide gaps, a cell of about twice this size changed local modes by 0.5% on average and 2.6% at most, but for one that relaxed otherwise. A 2×2×2 k-mesh changed those of about 120 defects by 0.2% on average and 3% at most. Harder PAW files at 950 eV changed 115 defects' modes by 0.5% on average and 7% at most. Moving every atom changed three defects' by at most 0.2%. A mode near a band's edge can count as local in one cell and not in another, and one can be missed if it's weakly localised, above all in a gap, or if it lies mostly on a displaced neighbour. Under 1,000 cm⁻¹ HSE06's values, which come from its forces, are now and then rough. ", "definitions": "A local mode here lies outside the perfect crystal's phonon bands (over 1% above their top, or in a gap and 2.5% clear of them), and has at least 30% of its kinetic energy on the light atoms and their neighbours. The defect's other atoms may have modes of their own, which are given apart, and only where they were calculated and lie over 2% above the bands. The point group is that of the atoms within about 3 Å of the defect, to 0.05 Å. Modes that it makes degenerate are given as one, at their mean, since the cell's shape and its k-points can split them, and can lower the point group too. Wavenumbers are harmonic unless they're called anharmonic, and are for each element's commonest isotope. Whether a mode shows in infrared absorption or Raman scattering isn't calculated. A light atom's force constants and own wavenumbers are with every other atom held, along its three principal axes, and aren't lines of a spectrum. Its quartiles are those of the wavenumbers among which its kinetic energy along that axis is shared once all atoms move. Inside the host's bands these are rough, since they rest mostly on the perfect crystal's force constants, and are no sharp lines. A small v is a vacancy.", "structure_in_r²SCAN": {"shape": "One H lies between the sites, with 1 N at 1.02 Å. One P lies between the sites, with 2 N at 1.79 to 1.81 Å and 1 Si at 2.24 Å. A 4-fold site of Si is empty, 0.91 Å from the H and 1.86 Å from the P. Those two atoms are 2.76 Å apart.", "point_group": "C1", "atoms_Å": {"H#1": "0.000 0.000 0.000", "N#2": "-0.938 -0.322 0.251", "P#3": "2.080 1.599 0.856", "N#4": "1.586 -0.177 -1.285"}, "largest_force_left_eV/Å": 0.01}, "electrons_in_r²SCAN": {"net_spin_μB": 0, "least_gap_within_one_spin_at_the_k_point_eV": 2.92, "energies_of_other_net_spins_above_it_unrelaxed_eV": {"2 μB": 2.58}}, "top_of_the_host's_phonon_bands_in_r²SCAN": "1121 cm⁻¹, from the force constants of a perfect cell of 168 sites. Those lack the long-range field of the longest longitudinal optical waves, which may lie higher, or in a gap. Without that field a gap among the optical bands can also close, and a mode in it then isn't listed.", "local_modes": [{"r²SCAN_wavenumber_cm⁻¹": 3323, "degeneracy": 1, "lies": "196% above the host's phonon bands", "motion": "It mainly stretches N#2–H#1.", "shares_of_its_kinetic_energy": {"H#1": 0.93, "N#2": 0.07}, "moves_for_a_longest_of_1": {"H#1": "0.91 0.35 -0.22", "N#2": "-0.07 -0.02 0.02"}, "changes_of_bonds_with_those_moves": {"H#1–N#2": 1.07}, "direction_of_H#1's_move": "77° from the c axis", "isotopes_in_r²SCAN": [{"change": "D in place of H at H#1", "wavenumber_cm⁻¹": 2430, "shift_cm⁻¹": -893.3, "ratio_of_H's_to_D's": 1.368}, {"change": "¹⁵N in place of ¹⁴N at N#2", "wavenumber_cm⁻¹": 3316, "shift_cm⁻¹": -7.3}], "anharmonic_in_r²SCAN": {"fundamental_cm⁻¹": 3127, "change_from_the_harmonic_%": -5.9, "first_overtone_cm⁻¹": 6044, "fundamental_with_D_cm⁻¹": 2326, "ratio_of_H's_to_D's": 1.344, "change_in_N#2–H#1_in_Å_and_energy_in_eV": ["-0.264 2.614", "-0.132 0.458", "0.000 0.000", "0.132 0.247", "0.264 0.740", "0.396 1.249", "0.528 1.674"], "notes": ["Of the terms that are left out, the neighbours' giving way to its mean pull would by itself lower it by roughly 3%."]}, "by_method_cm⁻¹": {"r²SCAN": 3323, "HSE06": 3364, "PBEsol": 3075, "RPBE": 3224}, "methods'_range_as_%_of_their_mean": 8.9}, {"r²SCAN_wavenumber_cm⁻¹": 1217, "degeneracy": 1, "lies": "9% above the host's phonon bands", "motion": "H#1 moves across its bond to N#2: a bend, or wag.", "shares_of_its_kinetic_energy": {"H#1": 0.62, "N#2": 0.3}, "moves_for_a_longest_of_1": {"H#1": "0.36 -0.93 0.10", "N#2": "-0.08 0.17 0.00"}, "direction_of_H#1's_move": "84° from the c axis", "isotopes_in_r²SCAN": [{"change": "D in place of H at H#1", "no_value": "It then mixes with other modes, or no longer counts as local."}, {"change": "¹⁵N in place of ¹⁴N at N#2", "wavenumber_cm⁻¹": 1206, "shift_cm⁻¹": -11.5}], "by_method_cm⁻¹": {"r²SCAN": 1217, "HSE06": 1216, "PBEsol": 1180, "RPBE": 1194}, "methods'_range_as_%_of_their_mean": 3.2}], "light_atoms_in_r²SCAN": [{"atom": "H#1", "neighbours_Å": {"N#2": 1.023}, "nearest_N_O_or_F_that_it_faces": "N#4, at 2.05 Å from it and 2.96 Å from N#2, with an angle of 147° at the H", "principal_axes": [{"axis": "-0.91 -0.35 0.22", "force_constant_eV/Å²": 38.3, "own_wavenumber_cm⁻¹": 3216, "quartiles_cm⁻¹": [3320, 3320, 3320]}, {"axis": "-0.38 0.92 -0.12", "force_constant_eV/Å²": 4.69, "own_wavenumber_cm⁻¹": 1124, "quartiles_cm⁻¹": [1030, 1220, 1220]}, {"axis": "0.16 0.19 0.97", "force_constant_eV/Å²": 1.59, "own_wavenumber_cm⁻¹": 656, "quartiles_cm⁻¹": [600, 640, 710]}], "harmonic_zero_point_energy_saved_by_D_meV": 88}], "bonds_by_method_Å": {"H#1–N#2": {"r²SCAN": 1.023, "HSE06": 1.022, "PBEsol": 1.044, "RPBE": 1.03}, "H#1···N#4": {"r²SCAN": 2.049, "HSE06": 2.056, "PBEsol": 1.938, "RPBE": 1.973}}, "host_crystal": {"primitive_cell_Å": ["0.0000 0.0000 -2.9061", "3.8027 -6.5865 0.0000", "-7.6055 0.0000 0.0000"], "supercell_matrices": {"84 sites": [[2, 1, 0], [2, -1, -1], [-2, 0, -1]]}}, "run_times": ["r²SCAN relaxation, force constants and local modes, in VASP, in the small cell (85 atoms): 1,226 s on 16 vCPUs (AMD EPYC).", "HSE06 relaxation and displacements, in VASP, in the small cell (85 atoms): 1,131 s on 16 vCPUs (AMD EPYC).", "PBEsol relaxation and displacements, in VASP, in the small cell (85 atoms): 268 s on 16 vCPUs (AMD EPYC).", "RPBE relaxation and displacements, in VASP, in the small cell (85 atoms): 209 s on 16 vCPUs (AMD EPYC).", "r²SCAN single point at another spin, in VASP, in the small cell (85 atoms): 65 s on 16 vCPUs (Intel Xeon)."]}